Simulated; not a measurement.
{"material": "I4/mmm K₂MgH₄(001) on F-43m ScNiSb(100)", "family": "junctions of semiconductors and insulators", "design": {"substrate": "ScNiSb", "film": "K2MgH4", "fit": 1}, "method": "One abrupt interface between two stoichiometric slabs in vacuum, at 0 K, with the film strained to the substrate. Indices are on the axes of each space group's standard setting. Each crystal was relaxed beforehand in r²SCAN+rVV10 in VASP. The learned potential PET-MAD ranked its faces and endings, and with D3 chose the arrangement, and but for magnetic metals and some other magnets set the film's thinning and inner displacements and each slab's far face, which DFT holds as they are. r²SCAN+rVV10 in our DFT code (PAW, 480 eV, dipole correction) relaxed up to 6 Å on each side of the interface, and the same atoms of each slab alone, for up to three pairs of endings. The values are those of the pair with the highest work of separation less the cost of its two cuts, which is the potential's less what the bare slabs gain in DFT. Band edges are those of the unstrained bulk crystals in HSE06, plus any spin–orbit shift from r²SCAN in VASP, lined up by the atoms' potentials in each slab's middle, and followed to the interface along any field there.", "check_against_measurements": {"summary": "The valence offsets were compared with published measurements on 103 pairs, whatever face was measured, and the conduction offsets on 40, many of them derived from measured gaps. They were 0.91 and 0.93 eV off (root mean square). Half of the valence offsets were within 0.38 eV, but 19 missed by over 1 eV, and the worst by 3.9 eV. Sorted afterwards, those with a face that is said to be made neutral by a partly filled plane, or with a warning of a field, did no better than predicting no change, and those with a gap of over 6 eV were about 1.2 eV off. The work and the dipole are unchecked. About a fifth of the library was added after this comparison: most of its magnets, ordered alloys and semimetals, every crystal of over 24 atoms, and those with Pr, Nd or a noble gas.", "properties": {"valence offset": {"bar": "missed, with a mean error in a change of 0.92 eV, against a bar of 0.35 and 1.76 for predicting no change", "least_change_taken_as_resolved": "0.95 eV"}, "conduction offset": {"bar": "missed, with a mean error in a change of 0.70 eV, against a bar of 0.35 and 1.42 for predicting no change", "least_change_taken_as_resolved": "0.95 eV"}}}, "known_limit": "Our DFT code often warns that a k-mesh, which is shifted off Γ, lacks the crystal's symmetry. For 107 bulk crystals with that warning, the HSE06 gaps were within 0.1 eV of VASP's. Its effect on the slabs is untested.", "warnings": ["Nothing tests how far the two crystals would react in time, or whether this interface could be grown. Other faces, endings or oxygen contents can give very different values."], "caution": "Some of these results are doubtful; see the notes after them.", "substrate": {"formula": "ScNiSb", "space_group": "F-43m", "lattice_lengths_A": [6.066, 6.066, 6.066], "face": "(100)", "cells_in_the_ending": 2, "outer_planes_before_relaxing": "Ni, Sc₂Sb₂ at 1.5 Å", "on_the_relaxed_bare_face": "each element's outermost atom lies at a depth of 0.0 Å for Ni, 1.1 Å for Sb and 1.2 Å for Sc", "hse06_gap_eV": 0.36, "r2scan_rvv10_gap_without_spin_orbit_coupling_eV": 0.35, "spin_orbit_coupling_included": true, "bare_ionisation_energy_eV": 3.86, "bare_electron_affinity_eV": 3.5}, "film": {"formula": "K2MgH4", "space_group": "I4/mmm", "lattice_lengths_A": [3.986, 3.986, 13.451], "face": "(001)", "cells_in_the_ending": 1, "outer_planes_before_relaxing": "KH, MgH₂ at 2.0 Å", "on_the_relaxed_bare_face": "each element's outermost atom lies at a depth of 0.0 Å for H, 0.0 Å for K and 2.0 Å for Mg", "note": "The lattice lengths are the unstrained crystal's, and the bare levels the strained film's.", "hse06_gap_eV": 4.6, "r2scan_rvv10_gap_without_spin_orbit_coupling_eV": 4.06, "spin_orbit_coupling_included": false, "bare_ionisation_energy_eV": 4.05, "bare_electron_affinity_eV": -0.55}, "fit": "5 cells of K₂MgH₄(001) on 4 of ScNiSb(100), with [120] along [01-1], in 73.6 Å² and 201 atoms; the film is strained by −3.8% and −3.8% in the plane and +1.7% along its normal", "values": {"valence_offset_eV": -3.17, "conduction_offset_eV": 1.07, "work_of_separation_J_per_m2": 0.84, "shortest_distance_across_A": 1.6, "interface_dipole_eV": -2.98, "alignment": "straddling (type I), with the lower conduction edge in ScNiSb and the higher valence edge in ScNiSb"}, "standard_errors": {}, "definitions": {"valence_offset_eV": "The film's valence edge less the substrate's.", "conduction_offset_eV": "The film's conduction edge less the substrate's.", "work_of_separation_J_per_m2": "The energy to part the interface into two relaxed slabs, with the film still strained.", "shortest_distance_across_A": "The shortest distance between an atom of the substrate and one of the film.", "interface_dipole_eV": "How far joining raises the film's levels against the substrate's, from where a common vacuum level puts them."}, "search": ["the learned potential PET-MAD, with D3's dispersion, relaxed 32 placings, and has a work of separation of 0.85 J/m² for this one", "ScNiSb(100) is made neutral by a partly filled outer plane, and ends, before relaxing and in 2 cells of its face, in Ni, Sc₂Sb₂ at 1.5 Å", "K₂MgH₄ ends, before relaxing and in one cell of its face, in KH, MgH₂ at 2.0 Å"], "other_endings": [], "bonding": "shortest distance across 1.60 Å (H–Ni, the film's atom first); contacts within 1.17 times their covalent radii and 0.7 Å of both atoms' shortest: H–Ni 2.7 per nm² at 1.60 Å, H–Sc 1.4 per nm² at 2.29 Å, K–Sb 5.4 per nm² at 3.49–3.89 Å", "structure": {"cell_A": [[0.0, 8.578, 0.0], [-8.578, 0.0, 0.0], [0.0, 0.0, 57.6]], "symbols": "Ni Sc Sb Sc Sb Ni Ni Sc Sb Sc Sb Ni Ni Sc Sb Sc Sb Ni Ni Sc Sb Sc Sb Ni Ni Sc Sb Sc Sb Ni Ni Sc Sb Sc Sb Ni Ni Sc Sb Sc Sb Ni Ni Sc Sb Sc Sb Ni Ni Sc Sb Sc Sb Ni Ni Sc Sb Sc Sb Ni Ni Sc Sb Sc Sb Ni Ni Sc Sb Sc Sb Ni Ni Sc Sb Sc Sb Ni Ni Sc Sb Sc Sb Ni Ni Sc Sb Sc Sb Ni Ni Sc Sb Sc Sb Ni H K Mg H H K H H K Mg H H K H H K Mg H H K H H K Mg H H K H H K Mg H H K H H K Mg H H K H H K Mg H H K H H K Mg H H K H H K Mg H H K H H K Mg H H K H H K Mg H H K H H K Mg H H K H H K Mg H H K H H K Mg H H K H H K Mg H H K H", "substrate_atoms": 96, "positions_from_the_learned_potential_A": [[-8.58, 6.43, 6.96], [-2.16, 6.43, 8.21], [-0.0, 4.22, 8.08], [-2.14, 2.14, 8.21], [-4.29, 4.35, 8.08], [-2.14, 4.29, 9.69], [-6.43, 4.29, 9.69], [-4.29, 4.29, 11.16], [-2.14, 2.14, 11.19], [-0.0, 4.29, 11.16], [-6.44, 2.14, 11.19], [-0.0, 6.43, 12.68], [-0.0, 2.14, 12.68], [-6.43, 2.14, 14.2], [0.0, 4.29, 14.2], [-2.14, 2.14, 14.2], [-4.29, 4.29, 14.2], [-2.14, 4.29, 15.71], [-6.43, 4.29, 15.71], [-0.0, 0.0, 17.23], [-2.14, 2.14, 17.23], [0.0, 4.29, 17.23], [-2.14, 6.43, 17.23], [-0.0, 6.43, 18.74], [0.0, 2.14, 18.74], [-2.14, 6.43, 20.26], [0.0, 4.29, 20.26], [-2.14, 2.14, 20.26], [0.0, 0.0, 20.26], [-2.14, 4.29, 21.78], [-6.43, 4.29, 21.78], [-0.0, 0.0, 23.29], [-2.14, 2.14, 23.29], [0.0, 4.29, 23.29], [-6.43, 2.14, 23.29], [0.0, 6.43, 24.81], [0.0, 2.14, 24.81], [-6.43, 2.16, 26.31], [-0.01, 4.29, 26.31], [-6.44, 6.42, 26.31], [-0.01, 0.0, 26.28], [-2.15, 4.29, 27.83], [-6.44, 4.29, 27.79], [-0.01, 0.02, 29.24], [-2.16, 2.12, 29.45], [-0.0, 4.35, 29.33], [-6.4, 2.1, 29.34], [-8.53, 2.39, 30.6], [-4.29, 2.14, 6.96], [-6.45, 2.14, 8.21], [-4.29, 8.51, 8.08], [-6.43, 6.43, 8.21], [-0.0, 0.06, 8.08], [-6.43, 8.58, 9.69], [-2.14, 8.58, 9.69], [-8.58, 8.58, 11.16], [-6.43, 6.43, 11.19], [-4.29, 0.0, 11.16], [-2.15, 6.43, 11.19], [-4.29, 2.14, 12.68], [-4.29, 6.43, 12.68], [-2.14, 6.43, 14.2], [-4.29, 8.58, 14.2], [-6.43, 6.43, 14.2], [-8.58, 8.58, 14.2], [-6.43, 8.58, 15.71], [-2.14, 8.58, 15.71], [-4.29, 4.29, 17.23], [-6.43, 6.43, 17.23], [-4.29, 0.0, 17.23], [-6.43, 2.14, 17.23], [-4.29, 2.14, 18.74], [-4.29, 6.43, 18.74], [-6.43, 2.14, 20.26], [-4.29, 0.0, 20.26], [-6.43, 6.43, 20.26], [-4.29, 4.29, 20.26], [-6.43, 0.0, 21.78], [-2.14, 0.0, 21.78], [-4.29, 4.29, 23.29], [-6.43, 6.43, 23.29], [-4.29, 0.0, 23.29], [-2.14, 6.43, 23.29], [-4.29, 2.14, 24.81], [-4.29, 6.43, 24.81], [-2.14, 6.43, 26.35], [-4.29, 8.58, 26.28], [-2.15, 2.15, 26.35], [-4.29, 4.29, 26.31], [-6.44, 0.0, 27.76], [-2.15, 8.58, 27.8], [-4.3, 4.21, 29.33], [-6.49, 6.48, 29.34], [-4.29, 8.57, 29.24], [-2.13, 6.46, 29.47], [-4.36, 6.19, 30.59], [-8.32, 3.45, 50.64], [-5.75, 2.59, 50.63], [-8.32, 3.45, 48.64], [-7.46, 1.74, 48.62], [-6.6, 4.31, 48.62], [-5.75, 2.59, 46.65], [-8.32, 3.45, 46.6], [-5.74, 2.6, 43.86], [-8.32, 3.45, 43.83], [-5.74, 2.6, 41.83], [-6.6, 4.31, 41.83], [-7.46, 1.74, 41.83], [-8.32, 3.46, 39.83], [-5.74, 2.6, 39.8], [-8.26, 3.48, 37.1], [-5.71, 2.52, 37.07], [-8.29, 3.47, 35.22], [-7.47, 1.8, 34.97], [-6.6, 4.32, 34.78], [-5.73, 2.53, 32.82], [-3.2, 1.74, 33.11], [-4.89, 5.16, 50.64], [-2.32, 4.31, 50.63], [-4.89, 5.17, 48.64], [-4.03, 3.45, 48.62], [-3.17, 6.03, 48.62], [-2.32, 4.31, 46.65], [-4.89, 5.17, 46.6], [-2.31, 4.31, 43.86], [-4.89, 5.17, 43.83], [-2.31, 4.31, 41.83], [-3.17, 6.03, 41.83], [-4.03, 3.45, 41.83], [-4.88, 5.17, 39.83], [-2.31, 4.31, 39.8], [-4.95, 5.15, 37.1], [-2.31, 4.32, 37.04], [-4.91, 5.16, 35.22], [-4.08, 3.5, 34.99], [-3.22, 5.99, 34.98], [-2.24, 4.29, 32.71], [-8.42, 3.67, 31.55], [-6.61, 0.02, 50.64], [-4.03, 7.74, 50.63], [-6.6, 0.02, 48.64], [-5.74, 6.88, 48.62], [-4.89, 0.88, 48.62], [-4.03, 7.74, 46.65], [-6.6, 0.02, 46.6], [-4.03, 7.74, 43.86], [-6.6, 0.02, 43.83], [-4.03, 7.74, 41.83], [-4.88, 0.88, 41.83], [-5.74, 6.88, 41.83], [-6.6, 0.02, 39.83], [-4.03, 7.74, 39.8], [-6.6, 0.02, 37.03], [-4.01, 7.79, 37.03], [-6.6, 0.02, 34.99], [-5.74, 6.83, 34.96], [-4.9, 0.89, 35.1], [-3.96, 7.79, 33.01], [-1.43, 6.89, 33.12], [-3.17, 1.73, 50.64], [-0.6, 0.88, 50.63], [-3.17, 1.74, 48.64], [-2.31, 0.02, 48.62], [-1.46, 2.59, 48.62], [-0.6, 0.88, 46.65], [-3.17, 1.74, 46.6], [-0.6, 0.88, 43.86], [-3.17, 1.74, 43.83], [-0.6, 0.88, 41.83], [-1.45, 2.6, 41.83], [-2.31, 0.02, 41.83], [-3.17, 1.74, 39.83], [-0.6, 0.88, 39.8], [-3.15, 1.79, 37.03], [-0.62, 0.84, 37.03], [-3.18, 1.77, 35.0], [-2.32, 0.03, 35.09], [-1.41, 2.64, 34.98], [-0.69, 0.84, 33.0], [-6.62, 0.03, 33.09], [-1.46, 6.88, 50.64], [-7.46, 6.02, 50.63], [-1.46, 6.88, 48.64], [-0.6, 5.17, 48.62], [-8.32, 7.74, 48.62], [-7.46, 6.03, 46.65], [-1.46, 6.88, 46.6], [-7.46, 6.03, 43.86], [-1.45, 6.89, 43.83], [-7.46, 6.03, 41.83], [-8.32, 7.74, 41.83], [-0.6, 5.17, 41.83], [-1.45, 6.89, 39.83], [-7.46, 6.03, 39.8], [-1.48, 6.83, 37.03], [-7.49, 6.11, 37.06], [-1.45, 6.86, 35.0], [-0.55, 5.13, 34.97], [-8.31, 7.75, 35.1], [-7.48, 6.13, 32.77], [-4.54, 4.89, 31.49]], "relaxed_positions_A": [[-8.58, 6.43, 6.96], [-2.16, 6.43, 8.21], [-0.0, 4.22, 8.08], [-2.14, 2.14, 8.21], [-4.29, 4.35, 8.08], [-2.14, 4.29, 9.69], [-6.43, 4.29, 9.69], [-4.29, 4.29, 11.16], [-2.14, 2.14, 11.19], [-0.0, 4.29, 11.16], [-6.44, 2.14, 11.19], [0.0, 6.43, 12.68], [0.0, 2.14, 12.68], [-6.43, 2.14, 14.2], [0.0, 4.29, 14.2], [-2.14, 2.14, 14.2], [-4.29, 4.29, 14.2], [-2.14, 4.29, 15.71], [-6.43, 4.29, 15.71], [0.0, 0.0, 17.23], [-2.14, 2.14, 17.23], [0.0, 4.29, 17.23], [-2.14, 6.43, 17.23], [0.0, 6.43, 18.74], [0.0, 2.14, 18.74], [-2.14, 6.43, 20.26], [0.0, 4.29, 20.26], [-2.14, 2.14, 20.26], [0.0, 0.0, 20.26], [-2.14, 4.29, 21.78], [-6.43, 4.29, 21.78], [0.0, 0.0, 23.29], [-2.14, 2.14, 23.29], [0.0, 4.29, 23.29], [-6.43, 2.14, 23.29], [0.0, 6.43, 24.81], [0.0, 2.14, 24.81], [-6.44, 2.16, 26.32], [-0.01, 4.3, 26.33], [-6.43, 6.42, 26.32], [-0.01, -0.0, 26.28], [-2.15, 4.29, 27.85], [-6.44, 4.29, 27.81], [-0.01, 0.0, 29.23], [-2.16, 2.11, 29.45], [0.0, 4.4, 29.36], [-6.42, 2.09, 29.36], [-8.54, 2.43, 30.61], [-4.29, 2.14, 6.96], [-6.45, 2.14, 8.21], [-4.29, 8.51, 8.08], [-6.43, 6.43, 8.21], [-0.0, 0.06, 8.08], [-6.43, 8.58, 9.69], [-2.14, 8.58, 9.69], [-8.58, 8.58, 11.16], [-6.43, 6.43, 11.19], [-4.29, 0.0, 11.16], [-2.15, 6.43, 11.19], [-4.29, 2.14, 12.68], [-4.29, 6.43, 12.68], [-2.14, 6.43, 14.2], [-4.29, 8.58, 14.2], [-6.43, 6.43, 14.2], [-8.58, 8.58, 14.2], [-6.43, 8.58, 15.71], [-2.14, 8.58, 15.71], [-4.29, 4.29, 17.23], [-6.43, 6.43, 17.23], [-4.29, 0.0, 17.23], [-6.43, 2.14, 17.23], [-4.29, 2.14, 18.74], [-4.29, 6.43, 18.74], [-6.43, 2.14, 20.26], [-4.29, 0.0, 20.26], [-6.43, 6.43, 20.26], [-4.29, 4.29, 20.26], [-6.43, 0.0, 21.78], [-2.14, 0.0, 21.78], [-4.29, 4.29, 23.29], [-6.43, 6.43, 23.29], [-4.29, 0.0, 23.29], [-2.14, 6.43, 23.29], [-4.29, 2.14, 24.81], [-4.29, 6.43, 24.81], [-2.16, 6.42, 26.35], [-4.29, 8.58, 26.28], [-2.14, 2.15, 26.35], [-4.29, 4.28, 26.33], [-6.44, 0.0, 27.76], [-2.15, 8.58, 27.8], [-4.31, 4.17, 29.36], [-6.47, 6.49, 29.36], [-4.3, 8.58, 29.23], [-2.15, 6.47, 29.46], [-4.36, 6.15, 30.61], [-8.32, 3.45, 50.74], [-5.74, 2.59, 50.73], [-8.31, 3.45, 48.73], [-7.45, 1.74, 48.72], [-6.6, 4.31, 48.71], [-5.74, 2.59, 46.75], [-8.31, 3.45, 46.7], [-5.74, 2.6, 43.96], [-8.31, 3.46, 43.93], [-5.74, 2.6, 41.93], [-6.59, 4.31, 41.93], [-7.45, 1.74, 41.93], [-8.31, 3.46, 39.93], [-5.74, 2.6, 39.9], [-8.25, 3.48, 37.16], [-5.7, 2.52, 37.08], [-8.28, 3.47, 35.25], [-7.46, 1.8, 35.01], [-6.59, 4.31, 34.81], [-5.71, 2.53, 32.74], [-3.19, 1.73, 33.15], [-4.88, 5.16, 50.74], [-2.31, 4.31, 50.73], [-4.88, 5.17, 48.73], [-4.02, 3.45, 48.72], [-3.17, 6.03, 48.71], [-2.31, 4.31, 46.75], [-4.88, 5.17, 46.7], [-2.31, 4.31, 43.96], [-4.88, 5.17, 43.93], [-2.31, 4.31, 41.93], [-3.16, 6.03, 41.93], [-4.02, 3.45, 41.93], [-4.88, 5.17, 39.93], [-2.3, 4.31, 39.9], [-4.94, 5.15, 37.16], [-2.3, 4.31, 37.06], [-4.89, 5.16, 35.25], [-4.07, 3.49, 35.04], [-3.2, 5.99, 35.03], [-2.23, 4.29, 32.67], [-8.41, 3.7, 31.58], [-6.6, 0.02, 50.74], [-4.02, 7.74, 50.73], [-6.6, 0.02, 48.73], [-5.74, 6.88, 48.72], [-4.88, 0.88, 48.71], [-4.02, 7.74, 46.75], [-6.6, 0.02, 46.7], [-4.02, 7.74, 43.96], [-6.59, 0.02, 43.93], [-4.02, 7.74, 41.93], [-4.88, 0.88, 41.93], [-5.74, 6.88, 41.93], [-6.59, 0.02, 39.93], [-4.02, 7.74, 39.9], [-6.59, 0.02, 37.09], [-4.0, 7.78, 37.05], [-6.6, 0.03, 35.01], [-5.72, 6.82, 34.99], [-4.89, 0.88, 35.14], [-3.95, 7.8, 32.97], [-1.41, 6.89, 33.16], [-3.17, 1.73, 50.74], [-0.59, 0.88, 50.73], [-3.17, 1.74, 48.73], [-2.3, 0.02, 48.72], [-1.45, 2.59, 48.71], [-0.59, 0.88, 46.75], [-3.16, 1.74, 46.7], [-0.59, 0.88, 43.96], [-3.16, 1.74, 43.93], [-0.59, 0.88, 41.93], [-1.45, 2.6, 41.93], [-2.3, 0.02, 41.93], [-3.16, 1.74, 39.93], [-0.59, 0.88, 39.9], [-3.14, 1.79, 37.09], [-0.6, 0.85, 37.05], [-3.17, 1.76, 35.03], [-2.3, 0.02, 35.13], [-1.4, 2.64, 35.02], [-0.67, 0.82, 32.96], [-6.6, 0.03, 33.11], [-1.45, 6.88, 50.74], [-7.46, 6.02, 50.73], [-1.45, 6.88, 48.73], [-0.59, 5.17, 48.72], [-8.31, 7.74, 48.71], [-7.46, 6.03, 46.75], [-1.45, 6.88, 46.7], [-7.45, 6.03, 43.96], [-1.45, 6.89, 43.93], [-7.45, 6.03, 41.93], [-8.31, 7.74, 41.93], [-0.59, 5.17, 41.93], [-1.45, 6.89, 39.93], [-7.45, 6.03, 39.9], [-1.47, 6.84, 37.09], [-7.48, 6.1, 37.08], [-1.43, 6.87, 35.03], [-0.54, 5.13, 35.04], [-8.3, 7.75, 35.15], [-7.46, 6.12, 32.72], [-4.53, 4.86, 31.53]], "largest_force_eV_per_A": 0.049}, "notes_on_the_results": {"warnings": ["ScNiSb's bare levels, and so the dipole, are those of its partly filled plane, and may be far from a real surface's. So may the line-up, where the crystals hardly bond.", "The joined cell has rearranged, moving an atom of H in K₂MgH₄ by 1.6 Å, and another search could end elsewhere.", "The crystals have begun to react or mix, and the values include that. These atoms have lost at least half of their shortest bonds to their own crystal, and are bonded to the other: 2 H of K₂MgH₄ (from Mg to Ni)."]}, "run_times": ["structure search with the learned potential PET-MAD and D3 (201 atoms): 393 s on 16 vCPUs (AMD EPYC).", "r²SCAN+rVV10 potentials and edges of a bulk crystal in our DFT code, 2 runs (3 to 7 atoms): 5 s each on 16 vCPUs (AMD EPYC).", "HSE06 band edges of a bulk crystal in our DFT code, 2 runs (3 to 7 atoms): 7 to 17 s each on 16 vCPUs (AMD EPYC).", "r²SCAN+rVV10 relaxation of a slab in our DFT code (201 atoms): 2,172 s on 16 vCPUs (Intel Xeon).", "r²SCAN+rVV10 single point of a slab in our DFT code, 3 runs (96 to 201 atoms): 83 to 885 s each on 16 vCPUs (Intel Xeon).", "r²SCAN+rVV10 relaxation of a slab in our DFT code, 2 runs (96 to 105 atoms): 72 to 84 s each on 16 vCPUs (AMD EPYC, Intel Xeon)."]}